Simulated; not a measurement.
{"title": "Ordered monolayers of R–SH (R = pentafluorophenyl) on bare Au(111)", "method": "Plane-wave PAW DFT in VASP 6.6.1, at 0 K with no vibrations. rev-vdW-DF2 relaxed the structures, and r²SCAN+rVV10, optB88-vdW and BEEF-vdW are single points on those. The three vdW-DFs use VASP's recommended PAW datasets at 500 eV, and r²SCAN+rVV10 harder ones at 600 eV. The single points have real-space projectors, a dipole correction and on a metal a finer mesh of k-points than the relaxations. Smearing is Gaussian, of 0.15 eV on a metal and otherwise 0.03, and energies are extrapolated to none. At each density, rigid molecules with extended chains were packed from random starts, the learned potential PET-MAD-S with D3 relaxed and varied the best of those, and DFT relaxed the lowest few. The free molecule is the lowest of up to four conformers, with its chain extended.", "known_errors": "This kind of calculation missed our marks against measured monolayers, each of which was compared at its measured density, or else at the one with the lowest energy per molecule. For 33 layers the change of work function was off by 0.5 to 0.6 eV (69 to 87%, by the functional), mostly too negative, which is about as poor as guessing one value. Only 8 of those were measured from a clean face, and there rev-vdW-DF2 was off by 0.4 eV (56%). The tilts of 22 were off by 23° (109%), mostly too large. The thicknesses of 13 were off by 18%, and the densities of 18 by 19%, both mostly too small. The energies are unchecked. A second, harder search of 55 random layers found a packing over 0.1 eV lower for 3 of them, by up to 0.3 eV (16%). It moved their changes of work function, which depend strongly on the packing, by about 0.14 eV (12%) on average, and by up to 1.6 eV. Finer k-points moved 16 layers' energies by at most 0.02 eV (0.3% on average). The layer is a perfect crystal with at most three molecules in its cell, on a flat face. So small a cell can space the heads unevenly, which overstates a layer's crowding. A real layer has disordered chains, domains and pinholes, and may rebuild the face, as thiolates do on Cu, Ag and Au by binding adatoms. The search started from the stated form of the head, with acidic protons free to move, so another form may be lower. No barrier to forming the layer, or to its falling apart, was calculated. The energies leave out the entropy that a gas loses on binding, and any solvent, so they don't by themselves say which density forms. ", "face": {"name": "bare Au(111)", "made": "The slab was cut from the bulk crystal, with 4 atomic layers. The lowest 2 are held at the bulk's places. It keeps the lattice constants of r²SCAN+rVV10, and was relaxed again in each layer's own cell.", "caveat": "The slab lacks the real face's herringbone reconstruction."}, "molecule": {"formula": "C₆HF₅S", "smiles": "Sc1c(F)c(F)c(F)c(F)c1F", "R": "pentafluorophenyl"}, "equation": "R–SH → RS* + ½ H₂", "notation": "* marks what is on the face, and a negative energy is downhill from the clean face and the gas. A tilt is from the face's normal, and the thickness runs from the clean face's highest atom to each molecule's highest, both other than H, and is averaged over the cell's molecules. The change of work function is that of the vacuum level over the face, against that under the slab.", "layers": [{"molecules_per_nm²": 3.92, "area_per_molecule_Å²": 25.5, "molecules_in_the_cell": 2, "k_points": "6×6", "energy_of_the_equation_per_molecule_eV": {"rev-vdW-DF2": -0.65, "r²SCAN+rVV10": -0.87, "optB88-vdW": -0.78, "BEEF-vdW": -0.13}, "energy_per_area_in_rev-vdW-DF2_eV_per_nm²": -2.5, "change_of_work_function_eV": {"rev-vdW-DF2": 0.32, "r²SCAN+rVV10": 0.38, "optB88-vdW": 0.41, "BEEF-vdW": 0.59}, "work_function_of_the_clean_slab_eV": {"rev-vdW-DF2": 5.5, "r²SCAN+rVV10": 5.3, "optB88-vdW": 5.51, "BEEF-vdW": 5.39}, "tilt_of_each_tail_degrees": [26, 30], "thickness_Å": 7.0, "each_molecule's_bonds_to_the_face_Å": ["S–Au 2.49, S–Au 2.52, S–Au 2.81", "S–Au 2.51, S–Au 2.53"], "packings_relaxed_with_the_potential": 62, "DFT's_other_packings_above_it_eV_per_molecule": [0.03, 0.08]}, {"molecules_per_nm²": 3.43, "area_per_molecule_Å²": 29.1, "molecules_in_the_cell": 2, "k_points": "4×8", "energy_of_the_equation_per_molecule_eV": {"rev-vdW-DF2": -0.8, "r²SCAN+rVV10": -1.01, "optB88-vdW": -0.97, "BEEF-vdW": -0.37}, "energy_per_area_in_rev-vdW-DF2_eV_per_nm²": -2.7, "change_of_work_function_eV": {"rev-vdW-DF2": 0.14, "r²SCAN+rVV10": 0.21, "optB88-vdW": 0.17, "BEEF-vdW": 0.38}, "work_function_of_the_clean_slab_eV": {"rev-vdW-DF2": 5.47, "r²SCAN+rVV10": 5.28, "optB88-vdW": 5.49, "BEEF-vdW": 5.37}, "tilt_of_each_tail_degrees": [40, 40], "thickness_Å": 6.4, "each_molecule's_bonds_to_the_face_Å": ["S–Au 2.50, S–Au 2.51", "S–Au 2.50, S–Au 2.51"], "packings_relaxed_with_the_potential": 70, "DFT's_other_packings_above_it_eV_per_molecule": [0.04, 0.14]}, {"molecules_per_nm²": 2.75, "area_per_molecule_Å²": 36.4, "molecules_in_the_cell": 1, "k_points": "6×9", "energy_of_the_equation_per_molecule_eV": {"rev-vdW-DF2": -0.78, "r²SCAN+rVV10": -0.96, "optB88-vdW": -0.89, "BEEF-vdW": -0.31}, "energy_per_area_in_rev-vdW-DF2_eV_per_nm²": -2.1, "change_of_work_function_eV": {"rev-vdW-DF2": 0.08, "r²SCAN+rVV10": 0.15, "optB88-vdW": 0.1, "BEEF-vdW": 0.3}, "work_function_of_the_clean_slab_eV": {"rev-vdW-DF2": 5.48, "r²SCAN+rVV10": 5.28, "optB88-vdW": 5.49, "BEEF-vdW": 5.37}, "tilt_of_each_tail_degrees": [47], "thickness_Å": 5.9, "each_molecule's_bonds_to_the_face_Å": ["S–Au 2.51, S–Au 2.51"], "packings_relaxed_with_the_potential": 51, "DFT's_other_packings_above_it_eV_per_molecule": [0.03, 0.04]}], "between_the_densities": {"molecules_per_nm²_with_the_lowest_energy_per_molecule": {"rev-vdW-DF2": 3.43, "r²SCAN+rVV10": 3.43, "optB88-vdW": 3.43, "BEEF-vdW": 3.43}, "one_density_is_within_0.05_eV_of_the_lowest_in_every_method": true, "energy_of_each_added_molecule_eV": {"from 2.75 to 3.43 per nm²": {"rev-vdW-DF2": -0.9, "r²SCAN+rVV10": -1.2, "optB88-vdW": -1.3, "BEEF-vdW": -0.6}, "from 3.43 to 3.92 per nm²": {"rev-vdW-DF2": 0.4, "r²SCAN+rVV10": 0.1, "optB88-vdW": 0.5, "BEEF-vdW": 1.6}}, "note": "An added molecule's energy is a small difference between two layers, which magnifies their errors several times."}, "structure_of_one_layer": {"molecules_per_nm²": 3.43, "cell_Å": [[-5.799, 10.044, 0.0], [-4.349, -2.511, 0.0], [0.0, 0.0, 36.0]], "atoms_Å": ["Au -5.80 6.70 1.00 held", "Au -4.35 5.86 3.37 held", "Au -2.92 5.06 5.72", "Au -5.83 1.79 8.08", "Au -4.35 4.18 1.00 held", "Au -2.90 3.35 3.37 held", "Au -1.46 2.51 5.77", "Au -4.28 -0.71 8.25", "Au -7.25 4.18 1.00 held", "Au -5.80 3.35 3.37 held", "Au -4.32 2.51 5.74", "Au -2.95 1.82 8.24", "Au -2.90 1.67 1.00 held", "Au -1.45 0.84 3.37 held", "Au -0.02 0.04 5.72", "Au -8.72 6.81 8.08", "Au -5.80 1.67 1.00 held", "Au -4.35 0.84 3.37 held", "Au -2.94 0.02 5.79", "Au -1.44 -0.78 8.06", "Au -1.45 -0.84 1.00 held", "Au -5.80 8.37 3.37 held", "Au -4.36 7.54 5.77", "Au -7.18 4.31 8.25", "Au -4.35 -0.84 1.00 held", "Au -2.90 -1.67 3.37 held", "Au -7.22 7.53 5.74", "Au -5.85 6.84 8.24", "Au -8.70 6.70 1.00 held", "Au -7.25 5.86 3.37 held", "Au -5.84 5.04 5.79", "Au -4.34 4.25 8.06", "S -8.71 3.95 10.21", "C -8.66 5.28 11.37", "C -7.50 5.45 12.15", "F -6.40 4.72 11.88", "C -7.46 6.34 13.22", "F -6.33 6.48 13.94", "C -8.59 7.09 13.54", "F -8.56 7.96 14.56", "C -9.76 6.93 12.80", "F -10.87 7.61 13.14", "C -9.78 6.03 11.73", "F -10.96 5.86 11.08", "S -1.46 1.44 10.20", "C -1.41 2.77 11.37", "C -0.26 2.95 12.15", "F 0.85 2.21 11.88", "C -0.22 3.83 13.22", "F 0.91 3.97 13.95", "C -1.35 4.57 13.54", "F -1.32 5.45 14.56", "C -2.52 4.41 12.80", "F -3.63 5.09 13.14", "C -2.54 3.52 11.73", "F -3.71 3.34 11.07"]}, "run_times": ["rev-vdW-DF2 relaxation of a molecule in VASP, with the learned potential PET-MAD-S choosing the steps (13 atoms): 239 s on 32 vCPUs (AMD EPYC).", "single points of a molecule in VASP, in rev-vdW-DF2, optB88-vdW, BEEF-vdW (13 atoms): 351 s on 32 vCPUs (AMD EPYC).", "single points of a molecule in VASP, in r²SCAN+rVV10 (13 atoms): 213 s on 32 vCPUs (AMD EPYC).", "rev-vdW-DF2 relaxation of a molecule in VASP, with the learned potential PET-MAD-S choosing the steps (2 atoms): 160 s on 8 vCPUs (AMD EPYC).", "single points of a molecule in VASP, in rev-vdW-DF2, optB88-vdW, BEEF-vdW (2 atoms): 206 s on 8 vCPUs (AMD EPYC).", "single points of a molecule in VASP, in r²SCAN+rVV10 (2 atoms): 183 s on 8 vCPUs (AMD EPYC).", "search over packings with the learned potential PET-MAD-S and D3, 2 runs (52 to 56 atoms): 183 to 253 s each on 32 vCPUs (AMD EPYC).", "rev-vdW-DF2 relaxation in VASP, with the learned potential PET-MAD-S choosing the steps, 6 runs (52 to 56 atoms): 1,156 to 2,630 s each on 32 vCPUs (AMD EPYC).", "rev-vdW-DF2 relaxation in VASP, with the learned potential PET-MAD-S choosing the steps, 12 runs (20 to 32 atoms): 671 to 3,848 s each on 16 vCPUs (AMD EPYC).", "single points in VASP, in rev-vdW-DF2, optB88-vdW, BEEF-vdW, 5 runs (52 to 56 atoms): 1,233 to 2,207 s each on 32 vCPUs (AMD EPYC, Intel Xeon).", "single points in VASP, in rev-vdW-DF2, optB88-vdW, BEEF-vdW, 7 runs (20 to 32 atoms): 1,522 to 4,086 s each on 16 vCPUs (AMD EPYC, Intel Xeon).", "single points in VASP, in r²SCAN+rVV10, 6 runs (20 to 56 atoms): 1,867 to 5,823 s each on 32 vCPUs (AMD EPYC, Intel Xeon).", "single points in VASP, in rev-vdW-DF2, with spin, 2 runs (52 to 56 atoms): 431 to 708 s each on 32 vCPUs (AMD EPYC).", "search over packings with the learned potential PET-MAD-S and D3 (32 atoms): 126 s on 16 vCPUs (AMD EPYC).", "single points in VASP, in rev-vdW-DF2, with spin (32 atoms): 583 s on 16 vCPUs (AMD EPYC)."]}